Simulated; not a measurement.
{"formula": "BeAs2", "space_group": "P2_1/c", "property": "lattice thermal conductivity", "of": {"temperature_K": 300}, "method": {"name": "the phonons' Boltzmann equation with three-phonon, four-phonon and isotope scattering, and wave-like tunnelling between branches, on forces from r²SCAN", "program": "The DFT code, phono3py 4.13 and FourPhonon 1.3, with our own scripts for the force constants", "known_error": "In our test of r²SCAN near 300 K on 44 crystals that are bonded in three dimensions, it lay typically 13% above single crystals' measured values and 50% above polycrystals', and one in ten was off by a factor of 2."}, "notes": ["The conductivity is a mean over directions, for the perfect lattice as it is at 0 K, whether or not that survives to this temperature.", "The force constants were fitted to the forces in 70 randomly displaced supercells, with Born charges found by perturbation theory with r²SCAN.", "The strongest bonds set the cubic forces' share, which says little of a loosely held atom.", "The carriers' medians are weighted by the heat that each mode carries, and that of the free path needn't be the product of the other two. These medians follow whichever modes still carry the heat, so more scattering can raise them.", "Branches are counted from the lowest at each wavevector.", "The phonons' mesh has 245 wavevectors, and a listed mode's share of the heat is that of all its equivalent wavevectors together. The modes nearest Γ also stand for the longer waves that the mesh misses, so their shares, and those of the lowest frequencies, depend on the mesh.", "The grains' walls are taken to scatter every phonon. The values by axis within one grain include tunnelling.", "An element's sites are numbered in the order in which the structure lists them.", "Wavevectors q are in the reciprocal axes of the conventional cell."], "values": {"conductivity_W_per_m_K": 42, "conductivity_by_axis_W_per_m_K": {"a": 32, "b": 39, "c": 55}, "principal_conductivities_W_per_m_K": [32, 39, 55], "isotopically_pure_conductivity_W_per_m_K": 42, "conductivity_in_100_nm_grains_W_per_m_K": 12, "conductivity_by_axis_within_one_100_nm_grain_W_per_m_K": {"a": 7.3, "b": 10, "c": 18}, "frequency_below_which_heat_is_carried_in_100_nm_grains_cm-1": {"50%": 88, "90%": 180}, "percent_of_heat_by_the_lowest_three_branches_in_100_nm_grains": 42, "lattice_thermal_diffusivity_mm2_per_s": 23, "isochoric_heat_capacity_MJ_per_m3_K": 1.78, "heat_carriers": {"median_free_path_nm": 380, "median_speed_km_per_s": 2.9, "median_lifetime_ps": 120, "percent_of_heat_capacity_that_carries_half_the_heat": 1.0}, "frequency_below_which_heat_is_carried_cm-1": {"50%": 58, "90%": 121}, "percent_of_heat_by_frequency_cm-1": {"0 to 20": 4, "20 to 40": 22, "40 to 60": 26, "60 to 80": 22, "80 to 100": 10, "100 to 120": 6, "120 to 140": 4, "140 to 160": 2, "over 160": 5}, "percent_of_heat_by_branch": {"1": 29, "2": 23, "3": 23, "4": 3, "5": 1, "6": 1, "7 to 72": 20}, "modes_that_carry_the_most_heat": [{"branch": 3, "at": "q = (0, 0, 1/7)", "equivalent_wavevectors": 2, "frequency_cm-1": 37, "speed_km_per_s": 5.6, "lifetime_ps": 330, "percent_of_heat": 3.0}, {"branch": 1, "at": "q = (1/5, 1/7, 0)", "equivalent_wavevectors": 4, "frequency_cm-1": 31, "speed_km_per_s": 3.0, "lifetime_ps": 550, "percent_of_heat": 2.8}, {"branch": 3, "at": "q = (0, 1/7, 1/7)", "equivalent_wavevectors": 4, "frequency_cm-1": 48, "speed_km_per_s": 5.0, "lifetime_ps": 210, "percent_of_heat": 2.8}, {"branch": 3, "at": "q = (1/5, 0, 0)", "equivalent_wavevectors": 2, "frequency_cm-1": 41, "speed_km_per_s": 5.1, "lifetime_ps": 270, "percent_of_heat": 2.6}, {"branch": 1, "at": "q = (0, 1/7, 0)", "equivalent_wavevectors": 2, "frequency_cm-1": 20, "speed_km_per_s": 2.9, "lifetime_ps": 970, "percent_of_heat": 2.5}, {"branch": 3, "at": "q = (0, 1/7, 0)", "equivalent_wavevectors": 2, "frequency_cm-1": 36, "speed_km_per_s": 5.3, "lifetime_ps": 260, "percent_of_heat": 2.2}, {"branch": 1, "at": "q = (0, 0, 1/7)", "equivalent_wavevectors": 2, "frequency_cm-1": 19, "speed_km_per_s": 3.0, "lifetime_ps": 720, "percent_of_heat": 1.8}, {"branch": 1, "at": "q = (1/5, 1/7, −1/7)", "equivalent_wavevectors": 4, "frequency_cm-1": 34, "speed_km_per_s": 3.0, "lifetime_ps": 370, "percent_of_heat": 1.8}], "heat_capacity_weighted_anharmonic_linewidth_percent_of_frequency": 0.27, "cubic_forces_at_classical_thermal_displacements_percent_of_harmonic": 14, "four_phonon_percent_of_heat_carrying_phonons_scattering": 6, "tunnelling_percent_of_conductivity": 0}, "structure": {"cell": {"a": 8.656, "b": 7.284, "c": 7.528, "beta": 102.58}, "sites": [["Be", "4e", 0.0925, 0.2488, 0.3983], ["Be", "4e", 0.3852, 0.5955, 0.7214], ["As", "4e", 0.0465, 0.7472, 0.3865], ["As", "4e", 0.241, 0.5046, 0.4462], ["As", "4e", 0.2394, 0.5073, 0.9234], ["As", "4e", 0.3983, 0.5861, 0.224]], "relaxed_in": "r²SCAN", "starting_structure": "a guess, made by putting other elements into another crystal's structure, and relaxing or resizing it with learned potentials"}, "ground_state": {"method": "r²SCAN", "program": "dft", "energy_above_hull_meV_per_atom": 0, "magnetic_order": "none"}, "notes_on_the_results": {"notes": ["The direction of the lowest principal value lies 1° from the normal to b and c.", "The conductivity would be 7% higher without four-phonon scattering, and 1% lower in the relaxation-time approximation.", "Our own correction for the longest sound waves, which phono3py's mesh samples poorly, gives 15% of the conductivity.", "By the fitted force constants, the lowest optical mode at Γ is 75 cm⁻¹, with 99% of its kinetic energy on As (32% on As2 and 30% on As1); and the lowest mode of the waves that double the cell, at q = (1/2, 0, 0), is 55 cm⁻¹, moving the atoms mostly along b, with 96% of its kinetic energy on As (34% on As1 and 28% on As2). A mode can be low because its atoms are heavy, so these shares needn't show which atom is held most loosely.", "A separate calculation of its harmonic spectrum, by frozen waves, found no imaginary mode at its own wavevectors.", "The remaining notes are on the crystal's structure and ground state.", "At its size, the gap in r²SCAN is typically 20 to 40% too narrow, by our tests, and can be under half the real one."]}, "run_times": {"this_property": ["Drawing of randomly displaced supercells: 3 s on 4 vCPUs (AMD EPYC).", "r²SCAN single point, 74 runs: from 10 s (72 atoms, 4 k-points) to 78 s (96 atoms, 4 k-points) on 16 vCPUs, summing to 35 min.", "r²SCAN DFPT permittivity and Born charges with their ground state (24 atoms, 54 k-points, 128-point k-mesh for the density and further k-points of its own for the field's response): 5.5 min on 16 vCPUs (AMD EPYC).", "phono3py and FourPhonon, phonon Boltzmann transport with three-phonon scattering and randomly sampled four-phonon processes, after a fit of force constants to given forces (24 atoms, 245 three-phonon q-points): 5.1 min on 16 vCPUs (Intel Xeon).", "Together these used 12 vCPU-hours."]}}